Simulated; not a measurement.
{"material": "amorphous Si₆₃Y₃₇ oxynitride with 11% N", "family": "silicate, aluminate and oxynitride glasses", "design": {"Al": 0, "Mg": 0, "Sr": 0, "La": 0, "Y": 37, "Sc": 0, "Ta": 0, "Ti": 0, "nitrogen": 11}, "nominal_atomic_percent": {"Si": 23.16, "Y": 13.6, "O": 56.28, "N": 6.96}, "method": "One small cell of this glass, which a learned potential quenched from the melt. r²SCAN in the DFT code relaxed the atoms without spin, in a cell whose volume the potential had set, and HSE06 was run on the result. A gap lies between a cell's highest filled and lowest empty levels at Γ, so tail and defect states count. The formation energy is from the elements' crystals and O₂ and N₂ molecules, with no correction. The quench is many orders of magnitude faster than any real melt's, and the glass has no hydrogen or pores, so a deposited film may be denser or lighter. This composition may crystallise, unmix or lose nitrogen when it is really melted.", "check_against_measurements": "None of these values has been checked against measurements.", "atoms_in_the_cell": {"N": 5, "O": 45, "Si": 18, "Y": 11}, "shows_crystalline_order": false, "formation_energy_ev_per_atom": -3.022, "r2scan_gap_ev": 3.947, "hse06_gap_ev": 4.935, "relaxation": {"converged": true, "steps": 9, "energy_change_ev": -0.121, "largest_force_left_ev_per_angstrom": 0.026}, "structure_from_the_learned_potential": {"cubic_cell_side_angstrom": 10.221, "positions_angstrom": {"N": [[8.515, 6.856, 6.019], [3.98, 6.422, 7.409], [5.993, 6.615, 0.809], [6.527, 8.552, 8.953], [9.04, 4.005, 6.114]], "O": [[9.421, 2.618, 3.785], [3.506, 0.787, 1.809], [4.103, 9.757, 9.208], [1.672, 10.086, 9.962], [4.225, 4.106, 5.119], [1.262, 2.897, 5.646], [8.025, 0.47, 3.194], [9.454, 1.398, 6.147], [7.468, 3.269, 8.24], [3.299, 6.669, 0.871], [8.881, 2.036, 1.193], [6.374, 8.141, 4.787], [6.259, 2.399, 5.565], [9.833, 9.539, 1.424], [8.111, 9.503, 5.854], [6.918, 2.79, 2.762], [0.282, 7.013, 2.238], [4.662, 5.696, 2.925], [1.304, 6.524, 6.679], [1.733, 1.405, 3.512], [5.446, 9.779, 6.918], [1.506, 2.431, 0.962], [6.027, 1.248, 8.928], [4.568, 8.496, 2.258], [2.23, 8.916, 3.063], [6.499, 5.088, 6.126], [5.621, 3.753, 10.069], [8.528, 7.29, 0.055], [2.886, 8.324, 5.675], [4.978, 3.469, 7.584], [0.433, 9.314, 5.627], [2.395, 4.407, 8.79], [7.246, 8.969, 1.443], [4.234, 0.11, 4.214], [7.858, 5.322, 3.859], [9.969, 2.719, 8.605], [3.278, 3.432, 2.68], [2.094, 8.359, 8.247], [2.32, 5.526, 4.251], [9.585, 9.671, 8.077], [8.803, 8.304, 3.586], [2.394, 0.753, 7.491], [9.136, 4.973, 1.154], [0.652, 6.584, 10.051], [9.363, 5.171, 8.473]], "Si": [[2.598, 9.91, 8.652], [4.646, 6.941, 1.767], [7.978, 8.07, 4.976], [6.969, 7.898, 0.219], [6.023, 2.864, 8.789], [8.057, 5.278, 5.438], [9.664, 6.474, 0.962], [3.652, 9.731, 2.83], [5.595, 9.925, 8.547], [8.333, 2.052, 2.693], [8.943, 3.758, 7.837], [9.903, 2.748, 5.326], [9.518, 10.064, 6.509], [3.56, 4.688, 3.672], [2.693, 7.431, 7.002], [5.564, 3.731, 6.04], [2.443, 2.034, 2.233], [8.533, 9.366, 2.338]], "Y": [[5.852, 7.494, 6.854], [1.087, 7.446, 4.377], [9.836, 7.26, 8.065], [10.0, 0.908, 9.985], [2.348, 4.495, 6.611], [7.021, 4.732, 1.947], [0.694, 4.134, 10.054], [4.193, 5.374, 9.42], [2.256, 0.418, 5.35], [6.24, 0.381, 4.989], [1.681, 8.28, 0.99]]}}, "structure_relaxed_by_dft": {"cubic_cell_side_angstrom": 10.221, "positions_angstrom": {"N": [[8.495, 6.844, 6.02], [4.02, 6.445, 7.434], [6.025, 6.665, 0.865], [6.511, 8.585, 8.981], [9.007, 3.979, 6.114]], "O": [[9.423, 2.684, 3.776], [3.454, 0.724, 1.802], [4.068, 9.732, 9.187], [1.615, 10.063, 9.91], [4.275, 4.044, 5.073], [1.28, 2.995, 5.642], [8.055, 0.502, 3.24], [9.634, 1.337, 6.063], [7.426, 3.309, 8.245], [3.319, 6.73, 0.93], [8.86, 2.053, 1.2], [6.377, 8.143, 4.776], [6.308, 2.356, 5.614], [9.845, 9.577, 1.442], [8.097, 9.497, 5.856], [6.912, 2.801, 2.791], [0.289, 7.004, 2.238], [4.703, 5.647, 2.903], [1.367, 6.453, 6.656], [1.696, 1.417, 3.511], [5.442, 9.745, 6.926], [1.488, 2.405, 0.946], [5.967, 1.272, 8.908], [4.608, 8.506, 2.357], [2.221, 8.912, 3.1], [6.506, 5.066, 6.094], [5.581, 3.793, 10.05], [8.545, 7.364, 0.093], [2.892, 8.288, 5.638], [4.932, 3.483, 7.546], [0.409, 9.159, 5.698], [2.39, 4.445, 8.831], [7.247, 9.066, 1.444], [4.178, 0.155, 4.251], [7.889, 5.34, 3.833], [9.93, 2.738, 8.602], [3.269, 3.408, 2.636], [2.075, 8.341, 8.191], [2.366, 5.494, 4.224], [9.544, 9.673, 8.077], [8.789, 8.309, 3.573], [2.391, 0.727, 7.447], [9.12, 5.004, 1.13], [0.657, 6.601, 10.044], [9.328, 5.2, 8.474]], "Si": [[2.564, 9.898, 8.616], [4.676, 6.962, 1.823], [7.979, 8.067, 4.962], [6.978, 7.951, 0.253], [5.968, 2.888, 8.778], [8.058, 5.266, 5.415], [9.666, 6.497, 0.95], [3.649, 9.723, 2.877], [5.564, 9.932, 8.551], [8.333, 2.074, 2.714], [8.914, 3.781, 7.836], [9.938, 2.772, 5.306], [9.514, 10.023, 6.502], [3.592, 4.641, 3.64], [2.725, 7.412, 6.975], [5.596, 3.694, 6.023], [2.416, 2.001, 2.22], [8.539, 9.411, 2.361]], "Y": [[5.909, 7.494, 6.867], [1.138, 7.365, 4.374], [9.924, 7.254, 8.024], [9.948, 0.901, 9.979], [2.482, 4.456, 6.651], [7.023, 4.722, 1.927], [0.668, 4.117, 10.061], [4.166, 5.438, 9.472], [2.161, 0.372, 5.331], [6.201, 0.344, 4.997], [1.661, 8.315, 1.015]]}}, "run_times": ["a learned potential's quench at 7 K/ps in LAMMPS, 4 melts to a run, 4 runs (400 atoms): 3,274 to 4,232 s each on 4 vCPUs (AMD EPYC, Intel Xeon).", "a learned potential's quench of 6 small cells in LAMMPS (79 atoms): 232 s on 4 vCPUs (AMD EPYC).", "r²SCAN relaxation, 6 runs (79 to 84 atoms): 33 to 52 s each on 16 vCPUs (AMD EPYC, Intel Xeon).", "r²SCAN single point, 6 runs (79 to 84 atoms): 5 to 11 s each on 16 vCPUs (AMD EPYC, Intel Xeon).", "HSE06 single point, 6 runs (79 to 84 atoms): 12 to 24 s each on 16 vCPUs (AMD EPYC, Intel Xeon)."]}